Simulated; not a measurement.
{"material": "P4₁2₁2 SiO₂(101) on P6₃/mmc WS₂(0001)", "family": "junctions of semiconductors and insulators", "design": {"substrate": "WS2", "film": "SiO2 P4_12_12", "fit": 1}, "method": "One abrupt interface between two stoichiometric slabs in vacuum, at 0 K, with the film strained to the substrate. Each crystal was relaxed beforehand in r²SCAN+rVV10 in VASP. The learned potential PET-MAD ranked its faces and endings, and with D3 chose the arrangement, and but for a ferromagnet set the film's thinning and inner displacements and each slab's far face, which DFT holds as they are. r²SCAN+rVV10 in our DFT code (PAW, 480 eV, dipole correction) relaxed up to 6 Å on each side of the interface, and the same atoms of each slab alone, for up to three pairs of endings. The values are those of the pair with the highest work of separation less what its two cuts cost in the potential. Band edges are those of the unstrained bulk crystals in HSE06, plus any spin–orbit shift from r²SCAN in VASP, lined up by the atoms' potentials in each slab's middle, and followed to the interface along any field there.", "check_against_measurements": {"summary": "The valence offsets were compared with published measurements on 103 pairs, whatever face was measured, and the conduction offsets on 40, many of them derived from measured gaps. They were 0.91 and 0.93 eV off (root mean square). Half of the valence offsets were within 0.38 eV, but 19 missed by over 1 eV, and the worst by 3.9 eV. Sorted afterwards, those with a face that is said to be made neutral by a partly filled plane, or with a warning of a field, did no better than predicting no change, and those with a gap of over 6 eV were about 1.2 eV off. The work and the dipole are unchecked. About a fifth of the library was added after this comparison: most of its magnets, ordered alloys and semimetals, every crystal of over 24 atoms, and those with Pr, Nd or a noble gas.", "properties": {"valence offset": {"bar": "missed, with a mean error in a change of 0.92 eV, against a bar of 0.35 and 1.76 for predicting no change", "least_change_taken_as_resolved": "0.95 eV"}, "conduction offset": {"bar": "missed, with a mean error in a change of 0.70 eV, against a bar of 0.35 and 1.42 for predicting no change", "least_change_taken_as_resolved": "0.95 eV"}}}, "warnings": ["Nothing tests whether the two crystals would react, or whether this interface could be grown. Other faces, endings or oxygen contents can give very different values."], "caution": "Some of these results are doubtful; see the notes after them.", "substrate": {"formula": "WS2", "space_group": "P6_3/mmc", "lattice_lengths_A": [3.167, 3.167, 12.419], "face": "(0001)", "cells_in_the_ending": 1, "outer_planes_before_relaxing": "S, W at 1.6 Å", "hse06_gap_eV": 1.5, "spin_orbit_coupling_included": true, "bare_ionisation_energy_eV": 5.46, "bare_electron_affinity_eV": 3.95}, "film": {"formula": "SiO2", "space_group": "P4_12_12", "lattice_lengths_A": [4.954, 4.954, 6.855], "face": "(101)", "cells_in_the_ending": 1, "outer_planes_before_relaxing": "O, SiO at 1.5 Å, SiO₂ at 2.0 Å, SiO₂ at 2.5 Å", "hse06_gap_eV": 7.56, "spin_orbit_coupling_included": false, "bare_ionisation_energy_eV": 10.08, "bare_electron_affinity_eV": 2.53}, "fit": "2 cells of SiO₂(101) on 9 of WS₂(0001), with [11-1] along [11-20], in 78.2 Å² and 228 atoms; the film is strained by −2.7% and −4.1% in the plane and −0.5% along its normal", "values": {"valence_offset_eV": -4.12, "conduction_offset_eV": 1.93, "work_of_separation_J_per_m2": 0.31, "shortest_distance_across_A": 2.69, "interface_dipole_eV": 0.51, "alignment": "straddling (type I), with the lower conduction edge in WS₂ and the higher valence edge in WS₂"}, "standard_errors": {}, "definitions": {"valence_offset_eV": "The film's valence edge less the substrate's.", "conduction_offset_eV": "The film's conduction edge less the substrate's.", "work_of_separation_J_per_m2": "The energy to part the interface into two relaxed slabs, with the film still strained.", "shortest_distance_across_A": "The shortest distance between an atom of the substrate and one of the film.", "interface_dipole_eV": "How far joining raises the film's levels against the substrate's, from where a common vacuum level puts them."}, "search": ["the learned potential PET-MAD, with D3's dispersion, relaxed 32 placings, and has a work of separation of 0.35 J/m² for this one", "WS₂ ends, before relaxing and in one cell of its face, in S, W at 1.6 Å", "SiO₂ ends, before relaxing and in one cell of its face, in O, SiO at 1.5 Å, SiO₂ at 2.0 Å, SiO₂ at 2.5 Å"], "other_endings": [], "bonding": "shortest distance across 2.69 Å (O–S, the film's atom first); contacts within 1.17 times their covalent radii and 0.7 Å of both atoms' shortest: none", "structure": {"cell_A": [[9.502, 0.0, 0.0], [-4.751, 8.229, 0.0], [0.0, 0.0, 57.6]], "symbols": "S W S S W S S W S S W S S W S S W S S W S S W S S W S S W S S W S S W S S W S S W S S W S S W S S W S S W S S W S S W S S W S S W S S W S S W S S W S S W S S W S S W S S W S S W S S W S S W S S W S S W S S W S S W S O Si O O Si O O Si O O Si O O Si O O Si O O Si O O Si O O Si O O Si O O Si O O Si O O Si O O Si O O Si O O Si O O Si O O Si O O Si O O Si O O Si O O Si O O Si O O Si O O Si O O Si O O Si O O Si O O Si O O Si O O Si O O Si O O Si O O Si O O Si O O Si O O Si O O Si O O Si O O Si O", "substrate_atoms": 108, "positions_from_the_learned_potential_A": [[1.58, 0.91, 7.2], [-0.0, 1.83, 8.76], [1.58, 0.91, 10.33], [-0.0, 1.83, 13.38], [1.58, 0.91, 14.94], [-0.0, 1.83, 16.5], [1.58, 0.91, 19.59], [-0.0, 1.83, 21.15], [1.58, 0.91, 22.71], [0.02, 1.84, 25.78], [1.61, 0.92, 27.33], [0.04, 1.82, 28.9], [0.0, 3.66, 7.2], [-1.58, 4.57, 8.76], [0.0, 3.66, 10.33], [-1.58, 4.57, 13.38], [-0.0, 3.66, 14.94], [-1.58, 4.57, 16.5], [-0.0, 3.66, 19.59], [-1.58, 4.57, 21.15], [-0.0, 3.66, 22.71], [-1.55, 4.57, 25.77], [0.02, 3.66, 27.36], [-1.57, 4.58, 28.9], [-1.58, 6.4, 7.2], [-3.17, 7.31, 8.76], [-1.58, 6.4, 10.33], [-3.17, 7.31, 13.38], [-1.58, 6.4, 14.94], [-3.17, 7.31, 16.5], [-1.58, 6.4, 19.59], [-3.17, 7.31, 21.15], [-1.58, 6.4, 22.71], [-3.16, 7.33, 25.76], [-1.58, 6.4, 27.32], [-3.14, 7.32, 28.89], [4.75, 0.91, 7.2], [3.17, 1.83, 8.76], [4.75, 0.91, 10.33], [3.17, 1.83, 13.38], [4.75, 0.91, 14.94], [3.17, 1.83, 16.5], [4.75, 0.91, 19.59], [3.17, 1.83, 21.15], [4.75, 0.91, 22.71], [3.19, 1.84, 25.77], [4.77, 0.92, 27.33], [3.2, 1.83, 28.89], [3.17, 3.66, 7.2], [1.58, 4.57, 8.76], [3.17, 3.66, 10.33], [1.58, 4.57, 13.38], [3.17, 3.66, 14.94], [1.58, 4.57, 16.5], [3.17, 3.66, 19.59], [1.58, 4.57, 21.15], [3.17, 3.66, 22.71], [1.6, 4.58, 25.79], [3.18, 3.67, 27.34], [1.61, 4.59, 28.93], [1.58, 6.4, 7.2], [-0.0, 7.31, 8.76], [1.58, 6.4, 10.33], [-0.0, 7.31, 13.38], [1.58, 6.4, 14.94], [-0.0, 7.31, 16.5], [1.58, 6.4, 19.59], [-0.0, 7.31, 21.15], [1.58, 6.4, 22.71], [0.03, 7.32, 25.77], [1.6, 6.41, 27.35], [-0.0, 7.32, 28.87], [7.92, 0.91, 7.2], [6.33, 1.83, 8.76], [7.92, 0.91, 10.33], [6.33, 1.83, 13.38], [7.92, 0.91, 14.94], [6.33, 1.83, 16.5], [7.92, 0.91, 19.59], [6.33, 1.83, 21.15], [7.92, 0.91, 22.71], [6.36, 1.84, 25.77], [7.94, 0.92, 27.34], [6.35, 1.86, 28.87], [6.34, 3.66, 7.2], [4.75, 4.57, 8.76], [6.33, 3.66, 10.33], [4.75, 4.57, 13.38], [6.33, 3.66, 14.94], [4.75, 4.57, 16.5], [6.33, 3.66, 19.59], [4.75, 4.57, 21.15], [6.33, 3.66, 22.71], [4.76, 4.58, 25.77], [6.35, 3.67, 27.32], [4.77, 4.58, 28.9], [4.75, 6.4, 7.2], [3.17, 7.31, 8.76], [4.75, 6.4, 10.33], [3.17, 7.31, 13.38], [4.75, 6.4, 14.94], [3.17, 7.31, 16.5], [4.75, 6.4, 19.59], [3.17, 7.31, 21.15], [4.75, 6.4, 22.71], [3.17, 7.32, 25.78], [4.77, 6.41, 27.33], [3.18, 7.33, 28.91], [-3.7, 8.21, 50.4], [-2.93, 7.5, 49.27], [-1.3, 7.07, 49.41], [3.58, 1.93, 48.77], [0.27, 3.89, 48.5], [7.83, 1.27, 48.63], [-1.29, 3.74, 48.6], [6.98, 2.68, 48.37], [1.83, 0.17, 47.85], [1.17, 2.74, 47.99], [2.42, 1.65, 47.74], [-0.59, 6.8, 46.82], [2.93, 1.96, 46.25], [6.86, 2.22, 45.3], [8.41, 1.78, 45.32], [-1.18, 5.07, 44.89], [2.75, 2.61, 44.81], [0.8, 0.04, 44.75], [1.21, 2.55, 44.33], [0.08, 1.41, 44.27], [-0.58, 7.47, 44.19], [3.65, 1.78, 43.77], [4.81, 0.66, 43.78], [-0.56, 1.31, 42.79], [5.43, 0.6, 42.3], [-0.2, 0.81, 41.3], [1.35, 0.37, 41.3], [1.26, 3.66, 40.89], [5.19, 1.2, 40.81], [-1.51, 6.86, 40.75], [3.66, 1.14, 40.34], [-2.23, 8.22, 40.27], [-0.51, 1.94, 40.2], [-1.03, 4.48, 39.78], [0.13, 3.36, 39.79], [-2.86, 8.13, 38.79], [0.75, 3.3, 38.3], [-2.5, 7.62, 37.3], [-0.96, 7.19, 37.31], [3.71, 2.25, 36.9], [0.51, 3.9, 36.82], [8.07, 1.34, 36.76], [-1.03, 3.84, 36.34], [7.34, 2.7, 36.28], [1.93, 0.53, 36.2], [1.42, 3.09, 35.77], [2.56, 1.96, 35.8], [6.56, 2.47, 34.92], [3.16, 1.93, 34.3], [6.5, 1.64, 33.55], [7.98, 0.97, 33.35], [-1.18, 4.46, 33.31], [2.62, 1.89, 32.79], [-4.41, 7.95, 32.03], [1.02, 1.98, 32.81], [-0.35, 1.31, 32.29], [-0.41, 6.69, 32.18], [3.32, 0.78, 31.9], [4.8, 0.03, 32.0], [-1.07, 2.68, 31.51], [3.43, 4.1, 50.4], [4.2, 3.39, 49.27], [5.83, 2.95, 49.41], [5.96, 6.04, 48.77], [2.64, 8.0, 48.5], [0.7, 5.38, 48.63], [1.09, 7.85, 48.6], [-0.15, 6.79, 48.37], [4.21, 4.29, 47.85], [3.54, 6.86, 47.99], [4.79, 5.76, 47.74], [6.53, 2.69, 46.82], [5.31, 6.07, 46.25], [-0.27, 6.34, 45.3], [1.28, 5.89, 45.32], [5.94, 0.96, 44.89], [5.12, 6.72, 44.81], [3.18, 4.16, 44.75], [3.59, 6.66, 44.33], [2.46, 5.52, 44.27], [6.55, 3.35, 44.19], [6.03, 5.89, 43.77], [-2.32, 4.77, 43.78], [1.82, 5.43, 42.79], [-1.7, 4.71, 42.3], [2.18, 4.92, 41.3], [3.73, 4.49, 41.3], [3.64, 7.78, 40.89], [-1.93, 5.31, 40.81], [5.62, 2.75, 40.75], [6.03, 5.25, 40.34], [4.9, 4.11, 40.27], [1.87, 6.06, 40.2], [6.1, 0.37, 39.78], [2.5, 7.48, 39.79], [4.26, 4.01, 38.79], [3.12, 7.41, 38.3], [4.62, 3.51, 37.3], [6.17, 3.07, 37.31], [-3.42, 6.36, 36.9], [2.89, 8.01, 36.82], [0.94, 5.45, 36.76], [1.35, 7.95, 36.34], [0.22, 6.81, 36.28], [4.31, 4.65, 36.2], [3.78, 7.17, 35.78], [4.96, 6.08, 35.75], [-0.37, 6.5, 34.81], [5.5, 6.15, 34.18], [-0.2, 5.72, 33.43], [1.38, 5.16, 33.28], [5.38, 0.51, 33.48], [5.32, 6.39, 32.55], [3.05, 3.35, 32.11], [3.77, 5.86, 32.22], [2.67, 4.81, 32.49], [6.15, 2.87, 32.53], [6.41, 5.34, 31.83], [-2.16, 3.89, 32.14], [5.9, 0.25, 30.94]], "relaxed_positions_A": [[1.58, 0.91, 7.2], [-0.0, 1.83, 8.76], [1.58, 0.91, 10.33], [0.0, 1.83, 13.38], [1.58, 0.91, 14.94], [0.0, 1.83, 16.5], [1.58, 0.91, 19.59], [0.0, 1.83, 21.15], [1.58, 0.91, 22.71], [0.01, 1.84, 25.82], [1.6, 0.91, 27.36], [0.03, 1.8, 28.93], [0.0, 3.66, 7.2], [-1.58, 4.57, 8.76], [0.0, 3.66, 10.33], [-1.58, 4.57, 13.38], [0.0, 3.66, 14.94], [-1.58, 4.57, 16.5], [0.0, 3.66, 19.59], [-1.58, 4.57, 21.15], [0.0, 3.66, 22.71], [-1.56, 4.56, 25.81], [0.01, 3.66, 27.4], [-1.59, 4.58, 28.94], [-1.58, 6.4, 7.2], [-3.17, 7.31, 8.76], [-1.58, 6.4, 10.33], [-3.17, 7.31, 13.38], [-1.58, 6.4, 14.94], [-3.17, 7.31, 16.5], [-1.58, 6.4, 19.59], [-3.17, 7.31, 21.15], [-1.58, 6.4, 22.71], [-3.17, 7.31, 25.8], [-1.58, 6.4, 27.36], [-3.15, 7.32, 28.93], [4.75, 0.91, 7.2], [3.17, 1.83, 8.76], [4.75, 0.91, 10.33], [3.17, 1.83, 13.38], [4.75, 0.91, 14.94], [3.17, 1.83, 16.5], [4.75, 0.91, 19.59], [3.17, 1.83, 21.15], [4.75, 0.91, 22.71], [3.18, 1.84, 25.81], [4.76, 0.92, 27.37], [3.18, 1.83, 28.93], [3.17, 3.66, 7.2], [1.58, 4.57, 8.76], [3.17, 3.66, 10.33], [1.58, 4.57, 13.38], [3.17, 3.66, 14.94], [1.58, 4.57, 16.5], [3.17, 3.66, 19.59], [1.58, 4.57, 21.15], [3.17, 3.66, 22.71], [1.58, 4.58, 25.83], [3.17, 3.66, 27.38], [1.6, 4.59, 28.97], [1.58, 6.4, 7.2], [-0.0, 7.31, 8.76], [1.58, 6.4, 10.33], [0.0, 7.31, 13.38], [1.58, 6.4, 14.94], [0.0, 7.31, 16.5], [1.58, 6.4, 19.59], [0.0, 7.31, 21.15], [1.58, 6.4, 22.71], [0.01, 7.32, 25.8], [1.59, 6.41, 27.39], [-0.02, 7.32, 28.92], [7.92, 0.91, 7.2], [6.33, 1.83, 8.76], [7.92, 0.91, 10.33], [6.33, 1.83, 13.38], [7.92, 0.91, 14.94], [6.33, 1.83, 16.5], [7.92, 0.91, 19.59], [6.33, 1.83, 21.15], [7.92, 0.91, 22.71], [6.35, 1.83, 25.8], [7.92, 0.92, 27.38], [6.33, 1.85, 28.93], [6.34, 3.66, 7.2], [4.75, 4.57, 8.76], [6.33, 3.66, 10.33], [4.75, 4.57, 13.38], [6.33, 3.66, 14.94], [4.75, 4.57, 16.5], [6.33, 3.66, 19.59], [4.75, 4.57, 21.15], [6.33, 3.66, 22.71], [4.75, 4.58, 25.81], [6.34, 3.66, 27.36], [4.76, 4.58, 28.93], [4.75, 6.4, 7.2], [3.17, 7.31, 8.76], [4.75, 6.4, 10.33], [3.17, 7.31, 13.38], [4.75, 6.4, 14.94], [3.17, 7.31, 16.5], [4.75, 6.4, 19.59], [3.17, 7.31, 21.15], [4.75, 6.4, 22.71], [3.16, 7.32, 25.82], [4.75, 6.41, 27.37], [3.17, 7.32, 28.95], [-3.68, 8.23, 50.39], [-2.91, 7.52, 49.27], [-1.28, 7.08, 49.4], [3.6, 1.95, 48.76], [0.29, 3.9, 48.49], [7.85, 1.28, 48.62], [-1.27, 3.75, 48.59], [7.0, 2.69, 48.36], [1.85, 0.19, 47.84], [1.18, 2.76, 47.99], [2.43, 1.66, 47.73], [-0.58, 6.82, 46.81], [2.95, 1.97, 46.24], [6.88, 2.24, 45.29], [8.43, 1.79, 45.31], [-1.16, 5.09, 44.88], [2.77, 2.62, 44.8], [0.82, 0.06, 44.74], [1.23, 2.56, 44.32], [0.1, 1.42, 44.26], [-0.56, 7.48, 44.18], [3.67, 1.79, 43.76], [4.83, 0.67, 43.77], [-0.54, 1.33, 42.78], [5.45, 0.61, 42.29], [-0.18, 0.82, 41.29], [1.37, 0.39, 41.29], [1.28, 3.68, 40.88], [5.21, 1.21, 40.8], [-1.49, 6.88, 40.74], [3.67, 1.15, 40.33], [-2.21, 8.24, 40.26], [-0.49, 1.96, 40.19], [-1.01, 4.5, 39.77], [0.15, 3.38, 39.78], [-2.85, 8.14, 38.78], [0.77, 3.31, 38.29], [-2.48, 7.64, 37.3], [-0.94, 7.2, 37.3], [3.73, 2.26, 36.89], [0.53, 3.91, 36.81], [8.08, 1.35, 36.75], [-1.01, 3.86, 36.33], [7.36, 2.71, 36.27], [1.95, 0.55, 36.19], [1.44, 3.1, 35.77], [2.58, 1.97, 35.79], [6.58, 2.48, 34.91], [3.18, 1.98, 34.29], [6.5, 1.63, 33.54], [7.98, 0.96, 33.38], [-1.19, 4.47, 33.33], [2.62, 1.9, 32.78], [-4.43, 7.94, 32.02], [1.01, 1.92, 32.87], [-0.36, 1.29, 32.31], [-0.42, 6.7, 32.19], [3.35, 0.79, 31.92], [4.83, 0.04, 32.05], [-1.06, 2.67, 31.54], [3.45, 4.11, 50.39], [4.22, 3.4, 49.27], [5.85, 2.97, 49.4], [5.98, 6.06, 48.76], [2.66, 8.02, 48.49], [0.72, 5.4, 48.62], [1.11, 7.87, 48.59], [-0.13, 6.81, 48.36], [4.23, 4.3, 47.84], [3.56, 6.87, 47.99], [4.81, 5.78, 47.73], [6.55, 2.7, 46.81], [5.32, 6.09, 46.24], [-0.25, 6.35, 45.29], [1.3, 5.91, 45.31], [5.96, 0.97, 44.88], [5.14, 6.74, 44.8], [3.19, 4.17, 44.74], [3.61, 6.68, 44.32], [2.47, 5.53, 44.26], [6.57, 3.37, 44.18], [6.05, 5.91, 43.76], [-2.3, 4.79, 43.77], [1.84, 5.44, 42.78], [-1.68, 4.73, 42.29], [2.2, 4.94, 41.29], [3.74, 4.5, 41.29], [3.66, 7.79, 40.88], [-1.91, 5.33, 40.8], [5.64, 2.76, 40.74], [6.05, 5.27, 40.33], [4.92, 4.12, 40.26], [1.88, 6.07, 40.19], [6.12, 0.38, 39.77], [2.52, 7.49, 39.78], [4.28, 4.03, 38.78], [3.14, 7.43, 38.29], [4.64, 3.52, 37.3], [6.19, 3.09, 37.3], [-3.4, 6.38, 36.89], [2.91, 8.03, 36.81], [0.96, 5.46, 36.75], [1.37, 7.97, 36.33], [0.24, 6.83, 36.27], [4.33, 4.66, 36.19], [3.8, 7.19, 35.78], [4.98, 6.09, 35.73], [-0.39, 6.5, 34.82], [5.53, 6.17, 34.18], [-0.2, 5.73, 33.42], [1.37, 5.18, 33.29], [5.35, 0.52, 33.57], [5.33, 6.38, 32.54], [2.97, 3.35, 32.06], [3.79, 5.82, 32.27], [2.64, 4.81, 32.46], [6.14, 2.88, 32.54], [6.42, 5.33, 31.83], [-2.16, 3.88, 32.15], [6.01, 0.27, 31.08]], "largest_force_eV_per_A": 0.034}, "notes_on_the_results": {"warnings": ["Alone, the slab of SiO₂ has states deep in its gap, as a face that isn't fully reconstructed does. Its bare levels, the dipole and the work may therefore be far from a real surface's.", "The interface has rearranged, moving an atom of O in SiO₂ by 2.3 Å. The work includes that, and another search could end elsewhere."]}, "run_times": ["structure search with the learned potential PET-MAD and D3 (228 atoms): 856 s on 16 vCPUs (AMD EPYC).", "r²SCAN+rVV10 potentials and edges of a bulk crystal in our DFT code, 2 runs (6 to 12 atoms): 4 to 7 s each on 16 vCPUs (AMD EPYC).", "HSE06 band edges of a bulk crystal in our DFT code, 2 runs (6 to 12 atoms): 8 to 10 s each on 16 vCPUs (AMD EPYC).", "r²SCAN+rVV10 relaxation of a slab in our DFT code, 3 runs (108 to 228 atoms): 27 to 831 s each on 16 vCPUs (AMD EPYC, Intel Xeon).", "r²SCAN+rVV10 single point of a slab in our DFT code (228 atoms): 224 s on 60 vCPUs (AMD EPYC).", "r²SCAN+rVV10 single point of a slab in our DFT code, 2 runs (108 to 120 atoms): 99 to 120 s each on 16 vCPUs (AMD EPYC)."]}